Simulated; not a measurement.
{"material": "F-43m BP(110) on F-43m YPtSb(110)", "family": "junctions of semiconductors and insulators", "design": {"substrate": "YPtSb", "film": "BP", "fit": 1}, "method": "One abrupt interface between two stoichiometric slabs in vacuum, at 0 K, with the film strained to the substrate. Indices are on the axes of each space group's standard setting. Each crystal was relaxed beforehand in r²SCAN+rVV10 in VASP. The learned potential PET-MAD ranked its faces and endings, and with D3 chose the arrangement, and but for magnetic metals and some other magnets set the film's thinning and inner displacements and each slab's far face, which DFT holds as they are. r²SCAN+rVV10 in our DFT code (PAW, 480 eV, dipole correction) relaxed up to 6 Å on each side of the interface, and the same atoms of each slab alone, for up to three pairs of endings. The values are those of the pair with the highest work of separation less the cost of its two cuts, which is the potential's less what the bare slabs gain in DFT. Band edges are those of the unstrained bulk crystals in HSE06, plus any spin–orbit shift from r²SCAN in VASP, lined up by the atoms' potentials in each slab's middle, and followed to the interface along any field there.", "check_against_measurements": {"summary": "The valence offsets were compared with published measurements on 103 pairs, whatever face was measured, and the conduction offsets on 40, many of them derived from measured gaps. They were 0.91 and 0.93 eV off (root mean square). Half of the valence offsets were within 0.38 eV, but 19 missed by over 1 eV, and the worst by 3.9 eV. Sorted afterwards, those with a face that is said to be made neutral by a partly filled plane, or with a warning of a field, did no better than predicting no change, and those with a gap of over 6 eV were about 1.2 eV off. The work and the dipole are unchecked. About a fifth of the library was added after this comparison: most of its magnets, ordered alloys and semimetals, every crystal of over 24 atoms, and those with Pr, Nd or a noble gas.", "properties": {"valence offset": {"bar": "missed, with a mean error in a change of 0.92 eV, against a bar of 0.35 and 1.76 for predicting no change", "least_change_taken_as_resolved": "0.95 eV"}, "conduction offset": {"bar": "missed, with a mean error in a change of 0.70 eV, against a bar of 0.35 and 1.42 for predicting no change", "least_change_taken_as_resolved": "0.95 eV"}}}, "known_limit": "Our DFT code often warns that a k-mesh, which is shifted off Γ, lacks the crystal's symmetry. For 107 bulk crystals with that warning, the HSE06 gaps were within 0.1 eV of VASP's. Its effect on the slabs is untested.", "warnings": ["Nothing tests how far the two crystals would react in time, or whether this interface could be grown. Other faces, endings or oxygen contents can give very different values."], "substrate": {"formula": "YPtSb", "space_group": "F-43m", "lattice_lengths_A": [6.566, 6.566, 6.566], "face": "(110)", "cells_in_the_ending": 1, "outer_planes_before_relaxing": "YPtSb, YPtSb at 2.3 Å", "on_the_relaxed_bare_face": "each element's outermost atom lies at a depth of 0.0 Å for Sb, 0.1 Å for Y and 0.3 Å for Pt", "hse06_gap_eV": 0.64, "r2scan_rvv10_gap_without_spin_orbit_coupling_eV": 0.53, "spin_orbit_coupling_included": true, "bare_ionisation_energy_eV": 3.65, "bare_electron_affinity_eV": 3.01}, "film": {"formula": "BP", "space_group": "F-43m", "lattice_lengths_A": [4.527, 4.527, 4.527], "face": "(110)", "cells_in_the_ending": 1, "outer_planes_before_relaxing": "BP, BP at 1.6 Å", "on_the_relaxed_bare_face": "each element's outermost atom lies at a depth of 0.0 Å for P and 0.4 Å for B", "note": "The lattice lengths are the unstrained crystal's, and the bare levels the strained film's.", "hse06_gap_eV": 1.95, "r2scan_rvv10_gap_without_spin_orbit_coupling_eV": 1.38, "spin_orbit_coupling_included": false, "bare_ionisation_energy_eV": 6.3, "bare_electron_affinity_eV": 4.35}, "fit": "2 cells of BP(110) on 1 of YPtSb(110), with [001] along [1-10], in 30.5 Å² and 86 atoms; the film is strained by +2.5% and +2.5% in the plane and −0.6% along its normal", "values": {"valence_offset_eV": -1.2, "conduction_offset_eV": 0.1, "work_of_separation_J_per_m2": 1.85, "shortest_distance_across_A": 2.3, "interface_dipole_eV": 1.45, "alignment": "between types I and II, as the two conduction edges are nearly level"}, "standard_errors": {}, "definitions": {"valence_offset_eV": "The film's valence edge less the substrate's.", "conduction_offset_eV": "The film's conduction edge less the substrate's.", "work_of_separation_J_per_m2": "The energy to part the interface into two relaxed slabs, with the film still strained.", "shortest_distance_across_A": "The shortest distance between an atom of the substrate and one of the film.", "interface_dipole_eV": "How far joining raises the film's levels against the substrate's, from where a common vacuum level puts them."}, "search": ["the learned potential PET-MAD, with D3's dispersion, relaxed 32 placings, and has a work of separation of 1.95 J/m² for this one", "YPtSb ends, before relaxing and in one cell of its face, in YPtSb, YPtSb at 2.3 Å", "BP ends, before relaxing and in one cell of its face, in BP, BP at 1.6 Å"], "other_endings": [], "bonding": "shortest distance across 2.30 Å (P–Pt, the film's atom first); contacts within 1.17 times their covalent radii and 0.7 Å of both atoms' shortest: P–Pt 3.3 per nm² at 2.30 Å, B–Sb 3.3 per nm² at 2.52 Å, B–Y 3.3 per nm² at 2.63 Å, P–Y 6.6 per nm² at 2.89–3.25 Å", "structure": {"cell_A": [[4.643, 0.0, 0.0], [0.0, 6.566, 0.0], [0.0, 0.0, 57.6]], "symbols": "Y Pt Sb Y Pt Sb Y Pt Sb Y Pt Sb Y Pt Sb Y Pt Sb Y Pt Sb Y Pt Sb Y Pt Sb Y Pt Sb B P B P B P B P B P B P B P B P B P B P B P B P B P B P B P B P B P B P B P B P B P B P B P B P B P B P B P B P", "substrate_atoms": 30, "positions_from_the_learned_potential_A": [[2.32, 3.27, 7.0], [0.0, 4.96, 7.19], [2.32, 6.56, 6.9], [0.0, 0.02, 9.32], [2.32, 1.68, 9.3], [4.64, 3.27, 9.33], [2.32, 3.28, 11.64], [0.0, 4.92, 11.64], [2.32, 0.0, 11.64], [0.0, 6.57, 13.96], [2.32, 1.64, 13.96], [0.0, 3.28, 13.96], [2.32, 3.28, 16.28], [0.0, 4.92, 16.28], [2.32, 0.0, 16.28], [0.0, 0.0, 18.6], [2.32, 1.64, 18.6], [0.0, 3.28, 18.6], [2.32, 3.28, 20.92], [0.0, 4.92, 20.92], [2.32, 6.57, 20.92], [0.0, 0.0, 23.24], [2.32, 1.64, 23.24], [0.0, 3.28, 23.24], [2.31, 3.31, 25.51], [4.64, 4.96, 25.6], [2.34, 0.0, 25.56], [0.15, 6.35, 28.04], [2.29, 1.62, 27.73], [4.61, 3.16, 27.8], [1.1, 2.1, 50.26], [0.16, 0.46, 50.7], [3.65, 0.45, 49.04], [2.54, 2.1, 49.03], [1.32, 2.1, 47.43], [0.17, 0.46, 47.43], [3.64, 0.46, 45.84], [2.49, 2.1, 45.84], [1.32, 2.1, 44.25], [0.17, 0.46, 44.25], [3.64, 0.46, 42.66], [2.49, 2.1, 42.66], [1.32, 2.1, 41.07], [0.17, 0.46, 41.07], [3.64, 0.46, 39.48], [2.49, 2.1, 39.48], [1.32, 2.1, 37.89], [0.17, 0.46, 37.89], [3.64, 0.46, 36.3], [2.49, 2.1, 36.3], [1.32, 2.1, 34.71], [0.18, 0.46, 34.71], [3.64, 0.45, 33.13], [2.49, 2.1, 33.11], [1.28, 2.12, 31.53], [0.23, 0.44, 31.54], [3.45, 0.42, 30.3], [2.55, 2.07, 30.01], [1.1, 5.38, 50.26], [0.16, 3.74, 50.7], [3.65, 3.74, 49.04], [2.54, 5.38, 49.03], [1.32, 5.38, 47.43], [0.17, 3.74, 47.43], [3.64, 3.74, 45.84], [2.49, 5.38, 45.84], [1.32, 5.38, 44.25], [0.17, 3.74, 44.25], [3.64, 3.74, 42.66], [2.49, 5.38, 42.66], [1.32, 5.38, 41.07], [0.17, 3.74, 41.07], [3.64, 3.74, 39.48], [2.49, 5.38, 39.48], [1.32, 5.38, 37.89], [0.17, 3.74, 37.89], [3.64, 3.74, 36.3], [2.49, 5.38, 36.3], [1.32, 5.38, 34.71], [0.17, 3.74, 34.71], [3.64, 3.74, 33.12], [2.5, 5.37, 33.13], [1.33, 5.36, 31.55], [0.18, 3.75, 31.53], [3.64, 3.74, 29.99], [2.46, 5.37, 29.88]], "relaxed_positions_A": [[2.32, 3.27, 7.0], [0.0, 4.96, 7.19], [2.32, 6.56, 6.9], [0.0, 0.02, 9.32], [2.32, 1.68, 9.3], [4.64, 3.27, 9.33], [2.32, 3.28, 11.64], [0.0, 4.92, 11.64], [2.32, 0.0, 11.64], [0.0, 6.57, 13.96], [2.32, 1.64, 13.96], [0.0, 3.28, 13.96], [2.32, 3.28, 16.28], [0.0, 4.92, 16.28], [2.32, 0.0, 16.28], [0.0, 0.0, 18.6], [2.32, 1.64, 18.6], [0.0, 3.28, 18.6], [2.32, 3.28, 20.92], [0.0, 4.92, 20.92], [2.32, 6.57, 20.92], [0.0, 0.0, 23.24], [2.32, 1.64, 23.24], [0.0, 3.28, 23.24], [2.33, 3.29, 25.55], [4.66, 4.94, 25.56], [2.37, -0.01, 25.59], [0.26, 6.26, 28.07], [2.33, 1.58, 27.83], [4.63, 3.13, 27.79], [0.99, 2.17, 50.23], [0.05, 0.52, 50.68], [3.54, 0.52, 49.01], [2.43, 2.16, 49.0], [1.2, 2.16, 47.4], [0.06, 0.52, 47.41], [3.53, 0.52, 45.82], [2.38, 2.16, 45.82], [1.21, 2.16, 44.23], [0.06, 0.52, 44.22], [3.53, 0.52, 42.63], [2.38, 2.16, 42.63], [1.21, 2.16, 41.04], [0.06, 0.52, 41.04], [3.53, 0.52, 39.45], [2.38, 2.16, 39.45], [1.21, 2.16, 37.86], [0.06, 0.52, 37.86], [3.53, 0.52, 36.27], [2.38, 2.16, 36.27], [1.21, 2.16, 34.68], [0.06, 0.52, 34.67], [3.53, 0.52, 33.06], [2.38, 2.16, 33.08], [1.16, 2.18, 31.5], [0.08, 0.52, 31.44], [3.34, 0.52, 30.03], [2.44, 2.18, 30.05], [0.99, 5.45, 50.23], [0.05, 3.8, 50.68], [3.54, 3.8, 49.01], [2.43, 5.44, 49.0], [1.2, 5.45, 47.4], [0.06, 3.8, 47.41], [3.53, 3.8, 45.82], [2.38, 5.45, 45.82], [1.21, 5.45, 44.23], [0.06, 3.8, 44.22], [3.53, 3.8, 42.63], [2.38, 5.45, 42.63], [1.21, 5.45, 41.04], [0.06, 3.8, 41.04], [3.53, 3.8, 39.45], [2.38, 5.45, 39.45], [1.21, 5.45, 37.86], [0.06, 3.8, 37.86], [3.53, 3.8, 36.27], [2.38, 5.45, 36.27], [1.21, 5.45, 34.68], [0.06, 3.8, 34.68], [3.52, 3.81, 33.09], [2.38, 5.45, 33.09], [1.22, 5.42, 31.52], [0.06, 3.83, 31.52], [3.55, 3.8, 29.97], [2.34, 5.4, 29.88]], "largest_force_eV_per_A": 0.068}, "run_times": ["structure search with the learned potential PET-MAD and D3 (86 atoms): 185 s on 16 vCPUs (AMD EPYC).", "r²SCAN+rVV10 potentials and edges of a bulk crystal in our DFT code, 2 runs (2 to 3 atoms): 6 s each on 16 vCPUs (AMD EPYC, Intel Xeon).", "HSE06 band edges of a bulk crystal in our DFT code, 2 runs (2 to 3 atoms): 7 to 9 s each on 16 vCPUs (AMD EPYC, Intel Xeon).", "r²SCAN+rVV10 relaxation of a slab in our DFT code, 3 runs (30 to 86 atoms): 49 to 335 s each on 16 vCPUs (AMD EPYC).", "r²SCAN+rVV10 single point of a slab in our DFT code, 3 runs (30 to 86 atoms): 16 to 104 s each on 16 vCPUs (AMD EPYC)."]}